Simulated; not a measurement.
{"series": "Adsorption of HF on metals with adsorbed O", "what_changes": "the metal, with its usual cover of O", "about": "These values are gathered from the members' own records, and the series may have further members that aren't given here. A pair of members is compared in the methods that have both. The methods disagree on it if two put it in opposite orders, each by more than any stated margin, and it's otherwise too close to tell if one is within that margin. Signs are counted likewise. A percentage is null where the mean size is within the margin. Agreement between methods doesn't show that they're right.", "quantities": [{"quantity": "adsorption energy, in eV", "methods_and_checks": ["Plane-wave PAW DFT, with one adsorbate in a periodic slab's cell. A learned potential proposed the poses, r²SCAN+rVV10 relaxed the best, and the other functionals took its lowest structure, which they relaxed again on metals and left as it was elsewhere, so another form may be lower in them. Each value is for the lowest structure found in which the adsorbate stays whole, counted from the clean slab and the free adsorbate, and is negative for binding. A member that reacted in every start, or in effect in its lowest structure, is missing. Reactions weren't searched for and no barrier was calculated, so a member with no remark on a lower product may be only metastable too. Members can also differ in their cell, as each one's coverage shows, and unlike surfaces in their slab's thickness and in how fully they're ended."], "members": [{"member": "Mo(110), with half a layer of O in threefold hollows (2×1)", "note": "0.9 per nm²; F bonded to the surface's Mo at 2.39 Å, hydrogen-bonded; the search also met a lower product of a reaction, at -1.61 eV in r²SCAN+rVV10; its class is unchecked against measurements", "r²SCAN+rVV10": -0.51, "rev-vdW-DF2": -0.4, "vdW-DF2": -0.36, "RPBE": -0.16}, {"member": "Ru(0001), with a quarter layer of O in hcp hollows (2×2)", "note": "1.0 per nm²; F bonded to the surface's Ru at 2.40 Å, hydrogen-bonded; its class is unchecked against measurements", "r²SCAN+rVV10": -0.55, "rev-vdW-DF2": -0.39, "vdW-DF2": -0.34, "RPBE": -0.16}, {"member": "W(110), with half a layer of O in threefold hollows (2×1)", "note": "0.9 per nm²; F bonded to the surface's W at 2.41 Å, hydrogen-bonded; its class is unchecked against measurements", "r²SCAN+rVV10": -0.43, "rev-vdW-DF2": -0.32, "vdW-DF2": -0.31, "RPBE": -0.14}, {"member": "Ir(111), with a quarter layer of O in fcc hollows (2×2)", "note": "1.0 per nm²; F partly bonded to the surface's Ir at 2.57 Å, hydrogen-bonded; the search also met a lower product of a reaction, at -0.53 eV in r²SCAN+rVV10; its class is unchecked against measurements", "r²SCAN+rVV10": -0.39, "rev-vdW-DF2": -0.26, "vdW-DF2": -0.27}, {"member": "Pt(111), with a quarter layer of O in fcc hollows (2×2)", "note": "0.9 per nm²; hydrogen-bonded; its class is unchecked against measurements", "r²SCAN+rVV10": -0.32, "rev-vdW-DF2": -0.23, "vdW-DF2": -0.26}], "agreement": {"margin": 0.05, "all methods": {"on_each_member's_sign": {"agree": 5, "disagree": 0}, "on_each_pair's_order": {"agree": 4, "disagree": 0, "too_close_to_tell": 6}}, "rev-vdW-DF2 against r²SCAN+rVV10": {"on_each_member's_sign": {"agree": 5, "disagree": 0}, "on_each_pair's_order": {"agree": 7, "disagree": 0, "too_close_to_tell": 3}, "mean_difference": 0.12, "mean_absolute_difference_as_percent_of_the_mean_size": 27.3, "mean_absolute_difference_in_changes_between_members_as_percent_of_their_mean_size": 27.6}, "vdW-DF2 against r²SCAN+rVV10": {"on_each_member's_sign": {"agree": 5, "disagree": 0}, "on_each_pair's_order": {"agree": 4, "disagree": 0, "too_close_to_tell": 6}, "mean_difference": 0.132, "mean_absolute_difference_as_percent_of_the_mean_size": 30.0, "mean_absolute_difference_in_changes_between_members_as_percent_of_their_mean_size": 56.9}, "RPBE against r²SCAN+rVV10": {"on_each_member's_sign": {"agree": 3, "disagree": 0}, "on_each_pair's_order": {"agree": 0, "disagree": 0, "too_close_to_tell": 3}, "mean_difference": 0.343, "mean_absolute_difference_as_percent_of_the_mean_size": 69.1, "mean_absolute_difference_in_changes_between_members_as_percent_of_their_mean_size": 83.3}}}]}